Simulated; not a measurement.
{"formula": "Mg6Pd7Al16", "space_group": "Fm-3m", "property": "Bader charges", "method": {"name": "r²SCAN, with Bader's analysis of the density", "program": "our DFT code", "known_error": "In our tests on over 100 crystals, our DFT code's and VASP's mean charges of an element differed by 0.01 e in the median, and by about 0.3 e at most, in perchlorates, where our DFT code's match a calculation with all the electrons."}, "notes": ["Sites are numbered by element in the order of the structure's list, and are given only where an element's atoms differ by 0.05 e or more.", "A Bader charge is not an oxidation state: in a salt it's usually smaller, and in an alloy it also counts how the atoms share the space.", "Our own script averages the atoms' charges, and gives any maximum of the density on a bond between two like atoms of a non-metal or metalloid to those atoms.", "Electrons between the atoms, as in an electride, count as an atom's unless the density has a maximum there."], "values": {"mean_charges_e": {"Mg": 1.48, "Pd": -3.89, "Al": 1.15}, "charges_of_unlike_sites_e": {"Pd1": -4.03, "Pd2": -3.87, "Al1": 1.4, "Al2": 0.9}, "mean_basin_volumes_Å3": {"Mg": 7.8, "Pd": 34.8, "Al": 11.6}}, "structure": {"cell": {"a": 12.387}, "sites": [["Mg", "24e", 0.3119, 0, 0], ["Pd", "4a", 0, 0, 0], ["Pd", "24d", 0, 0.25, 0.25], ["Al", "32f", 0.1185, 0.1185, 0.1185], ["Al", "32f", 0.3297, 0.3297, 0.3297]], "relaxed_in": "r²SCAN", "starting_structure": "a guess, made by putting other elements into another crystal's structure, and relaxing or resizing it with learned potentials"}, "ground_state": {"method": "r²SCAN", "program": "our DFT code", "energy_above_hull_meV_per_atom": 11, "magnetic_order": "none"}, "run_times": {"this_property": ["Our DFT code, r²SCAN single point with Bader charges (29 atoms, 6×6×6 k-mesh): 31 s on 16 vCPUs (Intel Xeon)."]}}